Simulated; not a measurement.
{"reaction": "InF3 + HBr → InBrF2 + HF", "what": "Protolysis in the gas: the Br of HBr takes the place of F on In, and that leaves with its H.", "about": "One reaction of two uncharged molecules in the gas. The first is a precursor for atomic layer or chemical vapour deposition, a fragment of one or the product of its earlier exchanges, and the other a co-reactant, etchant, by-product or radical that it may meet. Such reactions run where doses overlap, and are only analogues of those on a surface. The reaction was listed by rule, so the same pair may react faster in another way, and its molecules may never have been made. Each is taken as a monomer, though some, such as BH3 and many of Al's, dimerise. Formulas show which atoms are joined, and no multiple bonds.", "method": {"program": "PySCF 2.15.1, in Gaussian basis sets with density fitting. Elements beyond Kr have scalar-relativistic core potentials, and lighter ones no relativity.", "search": "The learned potential OrbMol-v2 searched each molecule's shapes, conformers and spins. It sought the path from random guesses with the bonds half made, and by drawing the free molecules together, and followed each saddle down on both sides. Isomers of one complex are taken to interconvert freely.", "structures": "The lowest few forms of each molecule and the lowest path's saddles were relaxed in ωB97X-D3(BJ), in def2-TZVP with def2-SVP on C and H. So were that path's intermediates, and the reactants' complex and the deepest one where the potential binds them by over 34 kJ/mol, in one whole spin. That functional also gave the harmonic vibrations (by finite differences), the dipoles, the Mayer bond orders and the Hirshfeld charges, whose free atoms are spherical, spin-restricted Hartree–Fock ones.", "energies": "Single points on those structures in def2-TZVPD, with no counterpoise correction. ωB97M-V is the main method, and each molecule has the spin that is lowest in it. Open shells are unrestricted, and so is a singlet saddle, pair's complex or molecule with a partly filled d shell, where ωB97X-D3(BJ) finds that lower. Those states were tested for stability only in that functional, from which the others start. The d⁰ molecules of Cr, Ru and Os were tested too, unless a doubt says otherwise, but are taken as open shells only where all four functionals prefer that by 8 kJ/mol or more, since exact exchange favours it. Other singlet molecules are restricted and untested. r²SCAN has no exact exchange, and usually puts barriers too low. Spin–orbit coupling is left out, but for the levels of free O, OH and halogen atoms, which are from separate first-order PBE0 runs in our DFT code.", "CCSD(T)": "On restricted Hartree–Fock orbitals with a frozen core, in def2-TZVPP, plus MP2's change on going to def2-QZVPP. It isn't extrapolated to a complete basis. Transition metals' outer s and p shells, and the d shells of Ga to Br and In to I, are correlated in these valence bases with no counterpoise correction, which overbinds their saddles and complexes (by up to 26 kJ/mol, or 39%, in a few tests in MP2).", "thermal_terms": "Ideal gases at 1 bar, of rigid rotors with unscaled harmonic vibrations, each in one conformer. The entropy of modes under about 100 cm⁻¹ is damped by Grimme's formula. All the methods share these terms.", "rates": "Transition-state theory from the free reactants over each saddle, with Eckart's tunnelling. That is in series with their meeting, as hard spheres 5 Å across, and with the products' parting, by detailed balance with such a meeting (or for a single product, with its falling apart at kT/h). They're forward rates, in the limit of high pressure, with any complex in a steady state. An error of 10 kJ/mol changes one eightfold at 300 °C. The shared entropies' error can be tenfold too, and isn't in the spread."}, "known_errors": ["Against measurements on small molecules, ωB97M-V missed three of our five marks. Its reaction enthalpies are off by 7 kJ/mol on average (8%) in 27 cases with no transition metal, which passed, and by 20 (24%) in 14 with one, which missed. Its 16 rates of abstraction are off threefold on average, which passed. Its 12 other rates are off twentyfold, and their changes between like cases by 106%, which missed. The worst are its only two of transition metals: Ti(NMe2)4 with NH3 is ten million times too slow, for no known reason, and Fe(CO)4 with H2, which changes spin, 20,000 times too fast. Its 20 activation energies are off by 7 kJ/mol (42%), which missed. In that order CCSD(T), which lacks that Ti case, is off by 6%, 16%, elevenfold, eightfold and 21%. Four more cases have no calculated rate. Nearly all the rates are of silanes and germanes, and none is of Mo, W, Ru, Rh or Ir, nor of an exchange between centres, a silylation, an addition to an oxo or a transfer of O.", "In 47 random cases with a rate, most of them small, a separate search from other random starts gave one over ten times higher in 1 (2%), by 300,000 times, and over ten times lower in 2.", "DFT refines only the potential's lowest saddle for a stage, unless that fails. "], "molecules": {"InF3": {"spin": "singlet", "reacting_bonds": ["In–F 1.92 Å, order 0.91"], "charges_e": ["In +0.99"], "dipole_D": 0.01, "symmetry_number": 6}, "HBr": {"spin": "singlet", "reacting_bonds": ["H–Br 1.42 Å, order 0.99"], "dipole_D": 0.95, "symmetry_number": 1}, "InBrF2": {"spin": "singlet", "reacting_bonds": ["In–Br 2.40 Å, order 1.11"], "charges_e": ["In +0.82"], "dipole_D": 1.68, "symmetry_number": 2}, "HF": {"spin": "singlet", "reacting_bonds": ["H–F 0.93 Å, order 0.97"], "dipole_D": 1.9, "symmetry_number": 1}}, "reaction_enthalpy_at_298_K_kJ_mol": {"ωB97M-V": -79.2, "PW6B95-D3(BJ)": -83.2, "PBE0-D3(BJ)": -85.8, "r²SCAN-D4": -76.9, "CCSD(T)": -82.5, "range": "8.9 kJ/mol, 11% of their mean size", "signs": "agree"}, "of_which_zero_point_kJ_mol": 5.9, "reaction_entropy_at_298_K_J_mol_K": 3.7, "ωB97M-V_reaction_free_energy_at_1_bar_kJ_mol": {"100 °C": -80.5, "200 °C": -80.7, "300 °C": -80.9, "400 °C": -81.2}, "paths": [{"whole_spin": "singlet", "tries": 64, "path": "The lowest found. A lower one may exist.", "stages": [{"no_barrier": "On the potential the free reactants can fall together into the products' complex with no barrier. ωB97X-D3(BJ) single points at 22 places on that approach, from +0 to -145 kJ/mol over those molecules in their lowest spins, show none over 4 kJ/mol, though one between two of them wouldn't show, and that functional and basis tend to bind more than ωB97M-V does."}], "lowest_complexes_found": [{"what": "the products' complex", "enthalpy_over_the_free_reactants_at_298_K_kJ_mol": {"ωB97M-V": -137.4, "PW6B95-D3(BJ)": -137.0, "PBE0-D3(BJ)": -141.2, "r²SCAN-D4": -141.5, "range": "4.5 kJ/mol, 3% of their mean size", "signs": "agree"}, "entropy_at_298_K_J_mol_K": -120.8, "parting": ["In–F 2.31 Å, order 0.28", "H–Br 4.05 Å, order 0.00"], "forming": ["In–Br 2.39 Å, order 1.11", "H–F 0.98 Å, order 0.79"], "other_bonds_between_the_two": ["F–H 1.54 Å, order 0.16"], "charge_on_the_first_reactants_atoms_e": -0.03}, {"what": "the reactants' complex", "enthalpy_over_the_free_reactants_at_298_K_kJ_mol": {"ωB97M-V": -48.5, "PW6B95-D3(BJ)": -47.3, "PBE0-D3(BJ)": -48.8, "r²SCAN-D4": -53.0, "range": "5.7 kJ/mol, 12% of their mean size", "signs": "agree"}, "entropy_at_298_K_J_mol_K": -113.2, "parting": ["In–F 1.96 Å, order 0.79", "H–Br 1.43 Å, order 0.93"], "forming": ["In–Br 2.77 Å, order 0.35", "H–F 2.30 Å, order 0.02"], "charge_on_the_first_reactants_atoms_e": -0.27}]}], "rates": {"no_saddle": "The methods enter only by the reaction's free energy, so their agreement says nothing of the rate's error.", "°C": [100, 200, 300, 400], "log10_rate_constant_cm3_per_molecule_and_s": {"hard spheres": [-9.5, -9.5, -9.4, -9.4]}, "ωB97M-V_log10_chance_per_collision": [0.0, 0.0, 0.0, 0.0], "ωB97M-V_limited_at_300_°C_by": "the reactants' meeting, so this is only a ceiling, and the need to line up can make the real rate far lower"}, "run_times": ["search over shapes, conformers and spins, with the learned potential OrbMol-v2, 4 runs (2 to 4 atoms): 12 to 21 s each on 4 vCPUs (AMD EPYC).", "ωB97X-D3(BJ) relaxations and vibrations, and single points in four functionals, in PySCF, 3 runs (2 to 4 atoms): 10 to 51 s each on 4 vCPUs (AMD EPYC).", "ωB97X-D3(BJ) relaxations and vibrations, and single points in four functionals, in PySCF (4 atoms): 86 s on 8 vCPUs (AMD EPYC).", "search for a reaction's path, with the learned potential OrbMol-v2 (6 atoms): 137 s on 16 vCPUs (AMD EPYC).", "ωB97X-D3(BJ) single points along a path, in PySCF (6 atoms): 77 s on 8 vCPUs (AMD EPYC).", "ωB97X-D3(BJ) relaxation of a complex, its vibrations, and single points in four functionals, in PySCF, 2 runs (6 atoms): 202 to 235 s each on 8 vCPUs (AMD EPYC, Intel Xeon).", "CCSD(T) in a triple-zeta basis, and MP2 in that and a quadruple-zeta one, in PySCF, 3 runs (2 to 4 atoms): 4 to 72 s each on 4 vCPUs (AMD EPYC).", "CCSD(T) in a triple-zeta basis, and MP2 in that and a quadruple-zeta one, in PySCF (4 atoms): 80 s on 8 vCPUs (AMD EPYC)."]}